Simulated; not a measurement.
{"title": "Diffusion of F through Ti₂N, as an interstitial", "series": ["F in conducting nitrides, between the sites", "Light impurities in Ti₂N, between the sites"], "method": "Plane-wave PAW DFT in VASP 6.6.1, in a neutral periodic cell of the ideal crystal, of fixed size, with no spin–orbit coupling. The supercells have no spin, though PBEsol tested the guest's main structures for a moment. The learned potentials PET-MAD-S 1.6 and PET-OMat-S 1.0 proposed structures and shaped the optimiser's steps, and give none of the values. r²SCAN relaxed them with quicker settings: a coarse 2×2×2 k-mesh, a smearing of 0.2 eV, a cutoff of 400 eV, and softer PAW datasets, some with fewer semicore shells. Those also gave the guest's force constants, by central differences with the host held still. Its final energies are single points at 500 eV, with the recommended or harder datasets, on a 5×5×5 mesh in the coarse mesh's density (Harris's energy), extrapolated from a smearing of 0.1 eV to none. For those each structure was given any symmetry that it had within 0.1 Å, and stretched to those datasets' lattice, which was relaxed at 800 eV. r²SCAN+rVV10, PBEsol and RPBE gave single points at those structures on the coarse mesh, stretched to each one's own lattice (for r²SCAN+rVV10 only to first order, by the pressure), and take r²SCAN's correction for the mesh and its force constants. Each relaxed its own gases and elements.", "search": "Between them the potentials found 19 forms and tried 74 paths. r²SCAN's runs on those that could matter numbered 15 for single points, 2 for relaxations and 4 for searches for saddles. Each new saddle that converged was followed down to its ends. Twenty random cases were searched again, harder and from another seed but with the same potentials. They gave no path that was over 0.02 eV (1%) lower. The guest may push out a host atom that stays near, but the crystal has no other defect. In a real film, grain boundaries are often much faster than the lattice.", "definitions": "A migration barrier is the highest saddle of the lowest path found on which the guest can travel without end in those directions, over its lowest form. Directions are on the conventional cell's three axes. The diffusivity is a lone interstitial's, from harmonic transition-state theory for each hop found, summed over the crystal's network of them. It counts only the guest's own vibrations, and leaves out the host's, tunnelling, recrossing, expansion, melting and changes of phase. The theory fails where a barrier is under a few kT, and an error of 0.1 eV is 0.75 decades at 400 °C. The activation energy and D₀ are those of the tangent to ln D against 1/kT. The permeability is the interstitials' steady flux times a film's thickness, with 1 bar of each named gas on one side and no guest on the other. It assumes a dilute solution, surfaces in equilibrium with the gases, and that no compound of the guest forms, so under a reactive gas it's only a coefficient, to be scaled down to the guest's real activity. A relaxation volume is the defect's swelling of the crystal at a fixed shape: the rise in the cell's pressure times its volume, over the bulk modulus for an even scaling of the perfect crystal. A free crystal's can differ much where the crystal is anisotropic or its atoms shift under pressure, and a small one even in sign. The strain energy is roughly what the even swelling would release, and hasn't been taken off.", "known_errors": "We found no sound measurement for this sort of guest and host, so these values are unchecked. In tests, a still finer mesh moved barriers by up to 0.04 eV (3%) in eight cases, harder datasets at 600 eV by up to 0.01 eV (1%) in six, and a self-consistent density by as much in five. The fine mesh's own correction can be 0.2 eV (about 10%), so the path that the coarse one chose may not be quite the lowest. The cell's size wasn't tested. Relaxation volumes come from the coarse mesh, and were up to 12% off for five interstitials, and probably about 20% for copper's vacancy, though one doubtful test gave 50%. A hop that seemed to lie well under the highest had only one single point, which can miss its top.", "host": {"name": "Ti₂N", "structure": "anti-rutile", "space_group": "P4_2/mnm (136)", "r²SCAN lattice constants, Å": [4.943, 4.943, 3.028], "r²SCAN bulk modulus, under a uniform stretch with no relaxation, GPa": 217, "supercell": "96 sites, about 12 Å or more from their images", "formation energy, eV per atom": {"r²SCAN": -1.45, "r²SCAN+rVV10": -1.51, "PBEsol": -1.47, "RPBE": -1.18}, "r²SCAN mean Bader charges, e": {"Ti": 1.01, "N": -2.02}}, "traps": "In r²SCAN, the N vacancy binds this guest by 0.73 eV. In r²SCAN, the Ti vacancy binds this guest by 1.30 eV. Such traps lower the effective diffusivity, but not the steady permeation by interstitials.", "values": {"migration barrier along [0 0 1], eV": {"static": {"r²SCAN": 0.14, "r²SCAN+rVV10": 0.15, "PBEsol": 0.14, "RPBE": 0.11}, "with zero-point energies": {"r²SCAN": 0.14, "r²SCAN+rVV10": 0.15, "PBEsol": 0.14, "RPBE": 0.11}}, "migration barrier in all three dimensions, eV": {"static": {"r²SCAN": 2.22, "r²SCAN+rVV10": 2.28, "PBEsol": 2.28, "RPBE": 2.09}, "with zero-point energies": {"r²SCAN": 2.25, "r²SCAN+rVV10": 2.3, "PBEsol": 2.31, "RPBE": 2.11}}, "agreement": "r²SCAN, r²SCAN+rVV10, PBEsol and RPBE put the lowest static barrier from 0.11 to 0.15 eV, a spread of 29% of r²SCAN's value.", "diffusivity in the fastest direction": {"direction, in r²SCAN at 400 °C": "along [0 0 1]", "log₁₀ D, with D in m²/s": {"100 °C": {"r²SCAN": -9.1, "r²SCAN+rVV10": -9.3, "PBEsol": -9.2, "RPBE": -8.7}, "400 °C": {"r²SCAN": -8.3, "r²SCAN+rVV10": -8.4, "PBEsol": -8.3, "RPBE": -8.0}, "800 °C": {"r²SCAN": -7.9, "r²SCAN+rVV10": -7.9, "PBEsol": -7.9, "RPBE": -7.7}}, "activation energy at 400 °C, eV": {"r²SCAN": 0.14, "r²SCAN+rVV10": 0.15, "PBEsol": 0.15, "RPBE": 0.11}, "log₁₀ D₀ at 400 °C, with D₀ in m²/s": {"r²SCAN": -7.2, "r²SCAN+rVV10": -7.2, "PBEsol": -7.2, "RPBE": -7.2}}, "diffusivity in the slowest direction": {"direction, in r²SCAN at 400 °C": "within the (0 0 1) plane", "log₁₀ D, with D in m²/s": {"100 °C": {"r²SCAN": -37.6, "r²SCAN+rVV10": -38.2, "PBEsol": -38.4, "RPBE": -35.7}, "400 °C": {"r²SCAN": -24.1, "r²SCAN+rVV10": -24.5, "PBEsol": -24.5, "RPBE": -23.1}, "800 °C": {"r²SCAN": -17.9, "r²SCAN+rVV10": -18.1, "PBEsol": -18.1, "RPBE": -17.2}}, "activation energy at 400 °C, eV": {"r²SCAN": 2.23, "r²SCAN+rVV10": 2.29, "PBEsol": 2.29, "RPBE": 2.1}, "log₁₀ D₀ at 400 °C, with D₀ in m²/s": {"r²SCAN": -7.4, "r²SCAN+rVV10": -7.4, "PBEsol": -7.4, "RPBE": -7.4}}, "log₁₀ of the permeability in the fastest direction, in atoms m⁻¹ s⁻¹": {"under F₂": {"100 °C": {"r²SCAN": 53.9, "r²SCAN+rVV10": 55.3, "PBEsol": 49.1, "RPBE": 43.3}, "400 °C": {"r²SCAN": 37.7, "r²SCAN+rVV10": 38.5, "PBEsol": 35.0, "RPBE": 31.8}, "800 °C": {"r²SCAN": 30.3, "r²SCAN+rVV10": 30.8, "PBEsol": 28.6, "RPBE": 26.6}}, "under HF and H₂": {"100 °C": {"r²SCAN": 16.5, "r²SCAN+rVV10": 18.0, "PBEsol": 12.0, "RPBE": 7.6}, "400 °C": {"r²SCAN": 16.8, "r²SCAN+rVV10": 17.6, "PBEsol": 14.3, "RPBE": 11.9}, "800 °C": {"r²SCAN": 17.1, "r²SCAN+rVV10": 17.6, "PBEsol": 15.5, "RPBE": 14.0}}}}, "the lowest form, in r²SCAN": {"form": "The guest lies 1.78 Å from the nearest site, which is one of Ti.", "guest's nearest atoms' distances, Å": {"Ti": [2.06, 2.06, 2.34, 2.34, 2.34, 2.34], "N": [2.51, 2.51]}, "guest's Bader charge, e": -0.87, "guest's Bader volume, Å³": 9.0, "quanta of the guest's vibrations, meV": [17, 30, 63], "relaxation volume, Å³": 3.5, "strain energy of the fixed cell, eV": 0.01, "atoms around the guest (x y z from it, Å)": "Ti -1.66 1.22 0.00; Ti 1.66 -1.22 0.00; Ti 0.98 1.47 -1.53; Ti -0.98 -1.47 1.53; Ti 0.98 1.47 1.53; Ti -0.98 -1.47 -1.53; N 0.00 2.51 0.00; N 0.00 -2.51 0.00; N -2.45 0.01 -1.50; N 2.45 -0.01 1.50; N 2.45 -0.01 -1.50; N -2.45 0.01 1.50"}, "the highest saddle for travel along [0 0 1], in r²SCAN": {"on a hop in which": "the guest moves 1.51 Å", "form": "The guest lies 1.93 Å from the nearest site, which is one of Ti.", "guest's nearest atoms' distances, Å": {"Ti": [2.08, 2.08, 2.08, 2.08], "N": [2.58, 2.58, 2.58, 2.58]}, "guest's Bader charge, e": -0.87, "guest's Bader volume, Å³": 9.1, "quanta of the guest's vibrations across the path, meV": [54, 54], "relaxation volume, Å³": 4.7, "strain energy of the fixed cell, eV": 0.01, "atoms around the guest (x y z from it, Å)": "Ti -1.57 1.11 0.80; Ti 1.11 1.57 -0.80; Ti 1.57 -1.11 0.80; Ti -1.11 -1.57 -0.80; N 0.02 2.47 0.77; N -2.47 0.02 -0.77; N -0.02 -2.47 0.77; N 2.47 -0.02 -0.77; Ti 1.52 -1.05 -2.32; Ti -1.52 1.05 -2.32; Ti -1.05 -1.52 2.32; Ti 1.05 1.52 2.32; N 0.01 -2.48 -2.27; N -0.01 2.48 -2.27; N 2.48 0.01 2.27; N -2.48 -0.01 2.27"}, "the highest saddle for travel in all three dimensions, in r²SCAN": {"on a hop in which": "the guest moves 1.77 Å", "form": "The guest lies 1.68 Å from the nearest site, which is one of Ti.", "guest's nearest atoms' distances, Å": {"Ti": [1.91, 1.91, 1.97, 2.25], "N": [2.27, 2.27, 2.27]}, "guest's Bader charge, e": -0.82, "guest's Bader volume, Å³": 7.9, "quanta of the guest's vibrations across the path, meV": [71, 84], "relaxation volume, Å³": 10.1, "strain energy of the fixed cell, eV": 0.06, "atoms around the guest (x y z from it, Å)": "Ti -0.15 0.73 -1.75; Ti -0.15 0.73 1.75; Ti 0.36 -1.94 0.00; Ti 2.25 0.21 0.00; N -1.29 1.87 0.00; N 1.36 -0.83 1.61; N 1.36 -0.83 -1.61; Ti -2.68 0.29 0.00; Ti 0.23 3.21 0.00; N -1.19 -3.28 0.00; Ti -2.21 -2.25 1.51; Ti -2.21 -2.25 -1.51"}, "path": {"about": "These hops can be repeated without end, with any steps between forms that differ by under 0.35 Å, which are taken to have no barrier and aren't listed. Energies here are r²SCAN's with the quicker settings, which can be 0.1 eV or more off, over form A, which is the lowest. A form with no energy wasn't fully relaxed in DFT, and its shape may be a learned potential's.", "forms": {"A": {"energy, eV": 0.0, "form": "The guest lies 1.78 Å from the nearest site, which is one of Ti.", "guest's nearest atoms' distances, Å": {"Ti": [2.06, 2.06, 2.34, 2.34, 2.34, 2.34], "N": [2.51, 2.51]}}}, "hops": [{"from": "A", "to": "A", "in which": "the guest moves 1.51 Å", "top, eV": 0.13}]}, "run_times": ["a perfect crystal, relaxed in r²SCAN in VASP, 3 runs (2 to 6 atoms): 251 to 733 s each on 32 vCPUs (AMD EPYC).", "a perfect crystal, relaxed in PBEsol in VASP, 2 runs (2 to 6 atoms): 151 to 274 s each on 32 vCPUs (AMD EPYC).", "a perfect crystal, relaxed in RPBE in VASP, 2 runs (2 to 6 atoms): 138 to 356 s each on 32 vCPUs (AMD EPYC).", "a perfect crystal, relaxed in r²SCAN+rVV10 in VASP, 2 runs (2 to 6 atoms): 262 to 599 s each on 32 vCPUs (AMD EPYC).", "a reference gas, relaxed in r²SCAN in VASP, with its vibrations, 4 runs (2 atoms): 197 to 355 s each on 16 vCPUs (AMD EPYC, Intel Xeon).", "a reference gas, relaxed in PBEsol in VASP, with its vibrations, 4 runs (2 atoms): 131 to 195 s each on 16 vCPUs (AMD EPYC, Intel Xeon).", "a reference gas, relaxed in RPBE in VASP, with its vibrations, 4 runs (2 atoms): 90 to 185 s each on 16 vCPUs (AMD EPYC).", "a reference gas, relaxed in r²SCAN+rVV10 in VASP, with its vibrations, 4 runs (2 atoms): 550 to 1,448 s each on 16 vCPUs (AMD EPYC).", "single points in r²SCAN and r²SCAN+rVV10 in VASP, with Bader charges by critic2, and r²SCAN's levels on the fine mesh, 4 runs (96 to 97 atoms): 4,168 to 8,774 s each on 32 vCPUs (AMD EPYC, Intel Xeon).", "a PBEsol single point in VASP, on the coarse mesh, 4 runs (96 to 97 atoms): 533 to 658 s each on 16 vCPUs (AMD EPYC).", "a RPBE single point in VASP, on the coarse mesh, 4 runs (96 to 97 atoms): 844 to 1,399 s each on 16 vCPUs (AMD EPYC).", "a search for forms and paths with the learned potential PET-MAD-S 1.6, which only proposes structures (97 atoms): 615 s on 8 vCPUs (AMD EPYC).", "a search for forms and paths with the learned potential PET-OMat-S 1.0, which only proposes structures (97 atoms): 937 s on 8 vCPUs (AMD EPYC).", "the choice of the next runs, with any further paths from the learned potential PET-MAD-S 1.6, 5 runs: 2 to 3 s each on 4 vCPUs (AMD EPYC, Intel Xeon).", "a r²SCAN single point in VASP, to screen a proposed structure, 15 runs (97 atoms): 430 to 974 s each on 16 vCPUs (AMD EPYC, Intel Xeon).", "a r²SCAN relaxation in VASP, with the guest's force constants, 2 runs (97 atoms): 1,511 to 2,773 s each on 32 vCPUs (AMD EPYC, Intel Xeon).", "a r²SCAN search for a saddle in VASP, with the guest's force constants and a descent to its ends, 4 runs (97 atoms): 705 to 4,182 s each on 32 vCPUs (AMD EPYC).", "PBEsol single points in VASP, with and without spin, 2 runs (97 atoms): 1,511 to 1,826 s each on 16 vCPUs (AMD EPYC)."]}